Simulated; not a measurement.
{"formula": "BaSn4(PO4)6", "space_group": "R-3", "property": "band gap", "method": {"name": "HSE06, without phonons or spin–orbit coupling, but for the values that name the coupling", "program": "dft"}, "notes": ["The change that spin–orbit coupling makes to the gap is from HSE06 made self-consistent with it.", "Coordinates of k are in the reciprocal axes of the conventional cell."], "structure": {"cell": {"a": 8.311, "c": 23.826}, "sites": [["Ba", "3a", 0, 0, 0], ["Sn", "6c", 0, 0, 0.1493], ["Sn", "6c", 0, 0, 0.3469], ["P", "18f", 0.002, 0.2904, 0.2506], ["O", "18f", 0.0224, 0.2112, 0.1953], ["O", "18f", 0.035, 0.8319, 0.0925], ["O", "18f", 0.0827, 0.859, 0.397], ["O", "18f", 0.0913, 0.8575, 0.7026]], "relaxed_in": "r²SCAN", "starting_structure": "a guess, made by putting other elements into another crystal's structure, and relaxing or resizing it with learned potentials"}, "values": {"band_gap_eV": 5.73, "gap_type": "direct", "valence_top_at": "Γ", "conduction_bottom_at": "Γ", "least_direct_gap_eV": 5.73, "band_gap_with_spin_orbit_eV": 5.73, "least_direct_gap_with_spin_orbit_eV": 5.73}, "ground_state": {"method": "r²SCAN", "program": "dft", "energy_above_hull_meV_per_atom": 0, "band_gap_eV": 4.55, "band_gap_with_spin_orbit_eV": 4.55, "magnetic_order": "none"}, "notes_on_the_results": {"notes": ["The valence bands are as high at a point near k = (0.07, 0, 0.47), to within 0.01 eV."], "on_the_method": {"known_error": "In our tests on crystals other than halides to which it gave 4 to 6 eV, HSE06 missed 14 measured band gaps by 0.4 eV on average, nearly always too narrow, and 28 edges of absorption by as much, either way."}}, "run_times": {"this_property": ["HSE06 single point with band energies, 2 runs (35 atoms): 21 s (2×2×2 k-mesh, bands at 1 k-point) and 46 s (16 k-points, bands at 3 k-points) on 16 vCPUs (AMD EPYC).", "HSE06+SOC single point with band energies (35 atoms, 2×2×2 k-mesh, bands at 1 k-point): 1.8 min on 32 vCPUs (AMD EPYC).", "Together these used 74 vCPU-minutes."]}}